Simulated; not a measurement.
{"what": "One O atom of 25 eV hits a monolayer of MoS₂, along the normal, as an ion from a plasma would", "aimed_at": "point 1 of an evenly scattered sequence", "series": "Other records change one of the energy, the projectile, the angle, the aim and the surface.", "method": "Born–Oppenheimer dynamics on r²SCAN forces from plane-wave PAW DFT in VASP, at a cutoff of 400 eV, with the PAW files S_GW, Mo_sv_GW and O_GW_new, the Γ point, Gaussian smearing of 0.08 eV and no dipole correction. Our script moved the atoms by velocity Verlet, with a varying time step. The slab was relaxed in r²SCAN, to forces of 0.01 eV/Å, and starts at rest, with no thermal or zero-point motion. The O arrives as a neutral atom with 25 eV far from the surface, and stands for an ion that has been neutralised on its way in. It starts spin-polarised, and the total spin is free to change. A lower spin is tried as it nears an atom, and is taken once it's the lower state, with the difference going into the projectile's motion. Atoms over 7.1 Å to the side of the first contact have a weak friction, which takes up what would have spread sideways, unless the projectile has touched them or they're off their sites. Spin-polarised states are tried as atoms come loose. They're also tried every 70 steps while a bond is broken. If a trial's state is lower, and the atom or group that gains the moment is loose, that gets the difference back as motion, having been pulled back by too high a state. Otherwise the difference is lost. Whatever comes clear of the slab is taken out of the cell, and its energy is corrected for the rest of its way by calculating it and the slab apart. The run ends 60 fs after the last atom had 1 eV or was on its way out, or at a limit of time or steps. It goes on for up to 510 fs after the hardest collision while a halogen, or a projectile heavier than He, is driven in and most of the energy is potential, since it may then rebound. If a bond has changed, or the slab has gained or lost an atom, it's then relaxed with its back held, which is a sudden quench.", "surface": "The sheet has the bulk crystal's lattice, and hangs free. For this impact it was repeated sideways, to 2.25 times the area. The cell is Mo₃₆S₇₂, over 314 Å², and 3.1 Å thick.", "known_errors": "This is one trajectory, and no yield or mean. The first collision changes smoothly with the aim and the energy, but what leaves and what damage stays can change wholly with a shift of a few tenths of an Å, as a real surface's vibrations would bring. The surface is undamaged, where one under a plasma is soon disordered. The electrons stay in their ground state, so an ion's neutralisation energy and any heating of the electrons are left out. Along the part of its path that lies no more than 1 Å outside the slab, Lindhard and Scharff's formula puts the projectile's loss to them at 3.0 eV (12% of its energy), which is only a rough guide for so slow an atom. A real atom needs spin–orbit coupling to change its total spin, and so may well keep it through a collision in which this one loses it. The usual cells' sizes and frictions were tested with the learned potential NEP89 and a ZBL repulsion, on 780 impacts of Ar at 25 to 75 eV on 13 surfaces, against cells of about 800 to 1,500 atoms, which for the amorphous ones were wider but no deeper. The projectile's fate was the same in 97%, and the energy that it kept differed by a mean 0.4% of the impact's. Where either cell lost an atom off its top, both lost as many in about 70%. The counts of broken bonds differed by 28% of their mean. The sheet has no substrate, which would stiffen it, and could catch or send back what passes through. This sort of impact hasn't been checked against measurements.", "depths": "Depths count down from the host's top, which is the highest atom of its own elements in the slab at rest, outside any loose molecule, and are negative above that. Bonds are judged by distance.", "first_atoms_near_the_line_of_flight_in_r²SCAN": [{"atom": "S", "depth_Å": 0.0, "off_the_line_by_Å": 1.44, "bonded_to": "3 Mo", "its_shortest_bond_Å": 2.4, "Bader_charge_e": -0.65}, {"atom": "S", "depth_Å": 0.0, "off_the_line_by_Å": 1.89, "bonded_to": "3 Mo", "its_shortest_bond_Å": 2.4, "Bader_charge_e": -0.65}, {"atom": "Mo", "depth_Å": 1.56, "off_the_line_by_Å": 1.42, "bonded_to": "6 S", "its_shortest_bond_Å": 2.4, "Bader_charge_e": 1.29}, {"atom": "Mo", "depth_Å": 1.56, "off_the_line_by_Å": 1.91, "bonded_to": "6 S", "its_shortest_bond_Å": 2.4, "Bader_charge_e": 1.29}], "the_hardest_collision": {"about": "The step with the greatest force on the projectile, before anything had left. Its potential energy counts from the slab at rest and the projectile far away, and is a single point in each method on r²SCAN's structures.", "fs": 24.7, "depth_Å": 1.03, "nearest_atom": "Mo", "distance_Å": 1.59, "r²SCAN_force_eV_per_Å": 17.2, "the_projectile's_kinetic_energy_eV": 19.27, "potential_energy_eV": {"r²SCAN": 4.13, "r²SCAN+rVV10": 3.99, "PBEsol": 3.0, "RPBE": 4.62}, "the_methods'_spread": "1.62 eV, which is 6% of the impact's energy"}, "starting_structure": {"about": "36 atoms at and beneath the first contact, relaxed in r²SCAN. All places are in Cartesian Å, with x and y from the aim, and z from the host's top. The line of flight crosses x = y = 0 at z = 2.00.", "cell": [[-19.039, 0.0, 0.0], [-9.52, -16.488, 0.0], [0.0, 0.0, 17.1]], "r²SCAN_gap_on_these_k-points_eV": 1.78, "atoms": ["S 0.26 -1.41 0.00", "S -1.33 1.34 0.00", "S 1.84 1.34 0.00", "S -2.92 -1.41 0.00", "S 3.43 -1.41 0.00", "S 0.26 4.08 0.00", "S -1.33 -4.16 0.00", "S 1.84 -4.16 0.00", "S -4.50 1.34 0.00", "S -2.92 4.08 0.00", "S 5.02 1.34 0.00", "S 3.43 4.08 0.00", "Mo -1.33 -0.50 -1.56", "Mo 1.84 -0.50 -1.56", "Mo 0.26 2.25 -1.56", "Mo 0.26 -3.25 -1.56", "Mo -2.92 2.25 -1.56", "Mo 3.43 2.25 -1.56", "Mo -2.92 -3.25 -1.56", "Mo -4.50 -0.50 -1.56", "Mo 3.43 -3.25 -1.56", "Mo 5.02 -0.50 -1.56", "Mo -1.33 5.00 -1.56", "Mo 1.84 5.00 -1.56", "S 0.26 -1.41 -3.11", "S -1.33 1.33 -3.11", "S 1.84 1.33 -3.11", "S -2.92 -1.41 -3.11", "S 3.43 -1.41 -3.11", "S 0.26 4.08 -3.11", "S -1.33 -4.16 -3.11", "S 1.84 -4.16 -3.11", "S -4.50 1.33 -3.11", "S -2.92 4.08 -3.11", "S 5.02 1.33 -3.11", "S 3.43 4.08 -3.11"]}, "run_times": ["r²SCAN relaxation in VASP (108 atoms): 1,553 s on 32 vCPUs (AMD EPYC).", "single points of a free atom or molecule in VASP, in several spin states (r²SCAN) (1 atoms): 85 s on 16 vCPUs (AMD EPYC).", "a leg of a r²SCAN trajectory in VASP, 6 runs (109 atoms): 3,359 to 7,831 s each on 32 vCPUs (AMD EPYC, Intel Xeon).", "single points in VASP (r²SCAN, r²SCAN+rVV10, PBEsol, RPBE), 2 runs (108 to 109 atoms): 730 to 1,070 s each on 32 vCPUs (AMD EPYC, Intel Xeon).", "single points of a free atom or molecule in VASP, in several spin states (r²SCAN, r²SCAN+rVV10, PBEsol, RPBE) (1 atoms): 234 s on 16 vCPUs (AMD EPYC).", "r²SCAN single point in VASP, with Bader's charges by critic2 (108 atoms): 309 s on 32 vCPUs (AMD EPYC)."]}